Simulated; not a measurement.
{"reaction": "Al(CH3O)F2 + CH3OH → Al(CH3O)2F + HF", "what": "Protolysis in the gas: the CH3O of CH3OH takes the place of F on Al, and that leaves with its H.", "about": "One reaction of two uncharged molecules in the gas. The first is a precursor for atomic layer or chemical vapour deposition, a fragment of one or the product of its earlier exchanges, and the other a co-reactant, etchant, by-product or radical that it may meet. Such reactions run where doses overlap, and are only analogues of those on a surface. The reaction was listed by rule, so the same pair may react faster in another way, and its molecules may never have been made. Each is taken as a monomer, though some, such as BH3 and many of Al's, dimerise. Formulas show which atoms are joined, and no multiple bonds.", "method": {"program": "PySCF 2.15.1, in Gaussian basis sets with density fitting. Elements beyond Kr have scalar-relativistic core potentials, and lighter ones no relativity.", "search": "The learned potential OrbMol-v2 searched each molecule's shapes, conformers and spins. It sought the path from random guesses with the bonds half made, and by drawing the free molecules together, and followed each saddle down on both sides. Isomers of one complex are taken to interconvert freely.", "structures": "The lowest few forms of each molecule and the lowest path's saddles were relaxed in ωB97X-D3(BJ), in def2-TZVP with def2-SVP on C and H. So were that path's intermediates, and the reactants' complex and the deepest one where the potential binds them by over 34 kJ/mol, in one whole spin. That functional also gave the harmonic vibrations (by finite differences), the dipoles, the Mayer bond orders and the Hirshfeld charges, whose free atoms are spherical, spin-restricted Hartree–Fock ones.", "energies": "Single points on those structures in def2-TZVPD, with no counterpoise correction. ωB97M-V is the main method, and each molecule has the spin that is lowest in it. Open shells are unrestricted, and so is a singlet saddle, pair's complex or molecule with a partly filled d shell, where ωB97X-D3(BJ) finds that lower. Those states were tested for stability only in that functional, from which the others start. The d⁰ molecules of Cr, Ru and Os were tested too, unless a doubt says otherwise, but are taken as open shells only where all four functionals prefer that by 8 kJ/mol or more, since exact exchange favours it. Other singlet molecules are restricted and untested. r²SCAN has no exact exchange, and usually puts barriers too low. Spin–orbit coupling is left out, but for the levels of free O, OH and halogen atoms, which are from separate first-order PBE0 runs in our DFT code.", "CCSD(T)": "On restricted Hartree–Fock orbitals with a frozen core, in def2-TZVPP, plus MP2's change on going to def2-QZVPP. It isn't extrapolated to a complete basis. Transition metals' outer s and p shells, and the d shells of Ga to Br and In to I, are correlated in these valence bases with no counterpoise correction, which overbinds their saddles and complexes (by up to 26 kJ/mol, or 39%, in a few tests in MP2).", "thermal_terms": "Ideal gases at 1 bar, of rigid rotors with unscaled harmonic vibrations, each in one conformer. The entropy of modes under about 100 cm⁻¹ is damped by Grimme's formula. All the methods share these terms.", "rates": "Transition-state theory from the free reactants over each saddle, with Eckart's tunnelling. That is in series with their meeting, as hard spheres 5 Å across, and with the products' parting, by detailed balance with such a meeting (or for a single product, with its falling apart at kT/h). They're forward rates, in the limit of high pressure, with any complex in a steady state. An error of 10 kJ/mol changes one eightfold at 300 °C. The shared entropies' error can be tenfold too, and isn't in the spread."}, "known_errors": ["Against measurements on small molecules, ωB97M-V missed three of our five marks. Its reaction enthalpies are off by 7 kJ/mol on average (8%) in 27 cases with no transition metal, which passed, and by 20 (24%) in 14 with one, which missed. Its 16 rates of abstraction are off threefold on average, which passed. Its 12 other rates are off twentyfold, and their changes between like cases by 106%, which missed. The worst are its only two of transition metals: Ti(NMe2)4 with NH3 is ten million times too slow, for no known reason, and Fe(CO)4 with H2, which changes spin, 20,000 times too fast. Its 20 activation energies are off by 7 kJ/mol (42%), which missed. In that order CCSD(T), which lacks that Ti case, is off by 6%, 16%, elevenfold, eightfold and 21%. Four more cases have no calculated rate. Nearly all the rates are of silanes and germanes, and none is of Mo, W, Ru, Rh or Ir, nor of an exchange between centres, a silylation, an addition to an oxo or a transfer of O.", "In 47 random cases with a rate, most of them small, a separate search from other random starts gave one over ten times higher in 1 (2%), by 300,000 times, and over ten times lower in 2.", "DFT refines only the potential's lowest saddle for a stage, unless that fails. "], "molecules": {"Al(CH3O)F2": {"spin": "singlet", "reacting_bonds": ["Al–F 1.64 Å, order 1.13"], "charges_e": ["Al +0.80"], "dipole_D": 2.13, "symmetry_number": 1}, "CH3OH": {"spin": "singlet", "reacting_bonds": ["H–O 0.96 Å, order 0.98"], "dipole_D": 1.78, "symmetry_number": 1}, "Al(CH3O)2F": {"spin": "singlet", "reacting_bonds": ["Al–O 1.68 Å, order 1.20"], "charges_e": ["Al +0.75"], "dipole_D": 1.95, "symmetry_number": 1}, "HF": {"spin": "singlet", "reacting_bonds": ["H–F 0.93 Å, order 0.97"], "dipole_D": 1.9, "symmetry_number": 1}}, "reaction_enthalpy_at_298_K_kJ_mol": {"ωB97M-V": 44.5, "PW6B95-D3(BJ)": 45.1, "PBE0-D3(BJ)": 43.7, "r²SCAN-D4": 46.4, "CCSD(T)": 45.4, "range": "2.7 kJ/mol, 6% of their mean size", "signs": "agree"}, "of_which_zero_point_kJ_mol": -6.2, "reaction_entropy_at_298_K_J_mol_K": -17.5, "ωB97M-V_reaction_free_energy_at_1_bar_kJ_mol": {"100 °C": 51.5, "200 °C": 53.8, "300 °C": 56.1, "400 °C": 58.4}, "paths": [{"whole_spin": "singlet", "tries": 72, "path": "The lowest found. A lower one may exist.", "stages": [{"no_barrier": "On the potential the free products can fall together into the reactants' complex with no barrier. ωB97X-D3(BJ) single points at 22 places on that approach, from +2 to -186 kJ/mol over those molecules in their lowest spins, show none over 4 kJ/mol, though one between two of them wouldn't show, and that functional and basis tend to bind more than ωB97M-V does."}], "lowest_complexes_found": [{"what": "the reactants' complex", "enthalpy_over_the_free_reactants_at_298_K_kJ_mol": {"ωB97M-V": -126.0, "PW6B95-D3(BJ)": -123.9, "PBE0-D3(BJ)": -123.5, "r²SCAN-D4": -128.5, "range": "5.0 kJ/mol, 4% of their mean size", "signs": "agree"}, "entropy_at_298_K_J_mol_K": -155.2, "parting": ["Al–F 1.67 Å, order 1.05", "H–O 0.97 Å, order 0.92"], "forming": ["Al–O 1.92 Å, order 0.55", "H–F 3.30 Å, order 0.00"], "charge_on_the_first_reactants_atoms_e": -0.33}]}], "rates": {"no_saddle": "The methods enter only by the reaction's free energy, so their agreement says nothing of the rate's error.", "°C": [100, 200, 300, 400], "log10_rate_constant_cm3_per_molecule_and_s": {"ωB97M-V": [-16.5, -15.2, -14.3, -13.7], "PW6B95-D3(BJ)": [-16.6, -15.2, -14.3, -13.7], "PBE0-D3(BJ)": [-16.4, -15.1, -14.2, -13.6], "r²SCAN-D4": [-16.7, -15.4, -14.5, -13.8], "CCSD(T)": [-16.6, -15.3, -14.4, -13.7], "range": [0.3, 0.3, 0.3, 0.2]}, "ωB97M-V_log10_chance_per_collision": [-7.1, -5.9, -5.0, -4.5], "ωB97M-V_limited_at_300_°C_by": "the products' parting, so this is only a ceiling, and the need to line up can make the real rate far lower"}, "doubts": ["Some of these results are doubtful; see the notes after them."], "notes_on_the_results": {"doubts": ["At 100 °C and 1 bar a complex's free energy in ωB97M-V is 67 kJ/mol under both the free reactants' and the products'. So once collisions have cooled it the pair can be held there, and the products may come far more slowly than this rate, which counts only free reactants."]}, "run_times": ["search over shapes, conformers and spins, with the learned potential OrbMol-v2, 4 runs (2 to 12 atoms): 12 to 35 s each on 4 vCPUs (AMD EPYC, Intel Xeon).", "ωB97X-D3(BJ) relaxations and vibrations, and single points in four functionals, in PySCF, 2 runs (8 to 12 atoms): 138 to 222 s each on 8 vCPUs (AMD EPYC, Intel Xeon).", "ωB97X-D3(BJ) relaxations and vibrations, and single points in four functionals, in PySCF, 2 runs (2 to 6 atoms): 10 to 31 s each on 4 vCPUs (AMD EPYC).", "search for a reaction's path, with the learned potential OrbMol-v2 (14 atoms): 257 s on 16 vCPUs (AMD EPYC).", "ωB97X-D3(BJ) single points along a path, in PySCF (14 atoms): 200 s on 8 vCPUs (AMD EPYC).", "ωB97X-D3(BJ) relaxation of a complex, its vibrations, and single points in four functionals, in PySCF (14 atoms): 565 s on 8 vCPUs (AMD EPYC).", "CCSD(T) in a triple-zeta basis, and MP2 in that and a quadruple-zeta one, in PySCF (8 atoms): 183 s on 8 vCPUs (AMD EPYC).", "CCSD(T) in a triple-zeta basis, and MP2 in that and a quadruple-zeta one, in PySCF, 2 runs (2 to 6 atoms): 4 to 21 s each on 4 vCPUs (AMD EPYC).", "CCSD(T) in a triple-zeta basis, and MP2 in that and a quadruple-zeta one, in PySCF (12 atoms): 418 s on 16 vCPUs (AMD EPYC)."]}